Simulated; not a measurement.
{"formula": "Fr2AsCl5", "space_group": "I4mm", "property": "relaxed structure and formation energy", "method": {"name": "r²SCAN+rVV10", "program": "dft", "known_error": "On compounds with a large volume per atom in our tests, it missed measured formation enthalpies by 0.06 eV per atom and volumes by 1.7% on average."}, "notes": ["A learned potential took the relaxation's first steps, and DFT finished it. No distortion of lower symmetry was looked for, except any that an order of spins or orbitals brings, so the crystal may be unstable against one.", "The values with spin–orbit coupling rest on a further run, with no atom moved. All the others leave it out.", "The hull is built from a list of measured and predicted phases of these elements, in the same method. Most of those were relaxed by a learned potential and then loosely by DFT, which in a few left the potential's cell as it was.", "A label such as Cl1 counts that element's sites, in the structure's order.", "Our list of phases has no other structure of this formula, so none was compared.", "Nearly all the compounds of Fr from which the hull is built are copies of like elements' compounds, so a missing competing phase is likelier than usual.", "Francium has no stable isotope, so this crystal is radioactive.", "The gap of a halide in r²SCAN+rVV10 is typically 25 to 35% too narrow, by our tests."], "values": {"formation_energy_eV_per_atom": -1.624, "energy_above_hull_meV_per_atom": 40, "band_gap_eV": 3.34, "gap_is_direct": false, "least_direct_gap_eV": 3.59, "density_g_per_cm3": 4.15, "volume_Å3_per_atom": 34.94, "magnetic_order": "none", "formation_energy_with_spin_orbit_eV_per_atom": -1.623, "band_gap_with_spin_orbit_eV": 3.33, "least_direct_gap_with_spin_orbit_eV": 3.58, "dimensions_of_bonding": 3, "is_polar": true, "nearest_neighbours_Å": {"As–Cl": 2.21, "Fr–Cl": 3.61}, "neighbours": {"Fr": "10 Cl (8 at 3.61 and 2 at 3.84 Å)", "As": "5 Cl (1 at 2.21 and 4 at 2.50 Å) [AsCl₅ square pyramid]", "Cl1": "1 As at 2.21 Å and 4 Fr at 3.84 Å", "Cl2": "1 As at 2.50 Å and 4 Fr at 3.61 Å"}, "lowest_mixture_of_other_formulas": [{"formula": "Fr3As2Cl9", "space_group": "P-3m1", "share_of_atoms": 0.875, "formation_energy_eV_per_atom": -1.578, "structure_is_by_analogy": true}, {"formula": "FrCl", "space_group": "Pm-3m", "share_of_atoms": 0.125, "formation_energy_eV_per_atom": -2.266, "structure_is_by_analogy": true}], "energy_above_that_mixture_meV_per_atom": 40}, "structure": {"cell": {"a": 7.686, "c": 9.461}, "sites": [["Fr", "4b", 0, 0.5, 0], ["As", "2a", 0, 0, 0.2427], ["Cl", "2a", 0, 0, 0.0088], ["Cl", "8c", 0.2301, 0.2301, 0.2499]], "relaxed_in": "r²SCAN+rVV10", "before_relaxation": {"source": "a guess, made by putting other elements into another crystal's structure, with its cell estimated from like compounds, by learned potentials and a fit to DFT's volumes", "space_group": "I4mm", "cell": {"a": 7.813, "c": 9.432}, "sites": [["Fr", "4b", 0, 0.5, 0], ["As", "2a", 0, 0, 0.245], ["Cl", "2a", 0, 0, 0.0079], ["Cl", "8c", 0.2296, 0.2296, 0.2505]]}}, "notes_on_the_results": {"notes": ["The formation energy is relative to bcc Fr (a calculated form, as the solid has never been made), grey As and Cl₂ molecules.", "The relaxed crystal is itself among the listed phases, one built by analogy with a form of Cs₂AsCl₅.", "No moments survive from a start with parallel spins.", "The band gap is indirect, from the zone-boundary point k = (0.5, 0.5, 0.5) to Γ. The least direct gap lies at the zone-boundary point k = (0.5, 0, 0.5). Here k is in the reciprocal axes of the conventional cell."]}, "run_times": {"relaxation_and_ground_state": ["The learned potential PET-MAD, first guess at the structure, which DFT may not use (8 atoms): 9 s on 4 vCPUs (Intel Xeon).", "r²SCAN+rVV10 single point, 3 runs (8 atoms): from 24 s (3×3×3 k-mesh) to 88 s (45 k-points, spin-polarised) on 4 vCPUs (Intel Xeon), summing to 2.5 min.", "r²SCAN+rVV10 relaxation (8 atoms, 45 k-points, 7 steps): 2.5 min on 4 vCPUs (Intel Xeon).", "r²SCAN+rVV10 single point with band energies, 2 runs (8 atoms, 45 k-points): 38 s (bands at 38 k-points) and 58 s (bands at 30 k-points) on 4 vCPUs (Intel Xeon).", "r²SCAN+rVV10+SOC single point with band energies (8 atoms, 3×3×3 k-mesh, bands at 10 k-points): 20 s on 16 vCPUs (AMD EPYC).", "Together these used 32 vCPU-minutes."]}}